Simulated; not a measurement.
{"material": "Cmce Bi₂TeO₆(010) on F-43m ZnS(100)", "family": "junctions of semiconductors and insulators", "design": {"substrate": "ZnS", "film": "Bi2TeO6", "fit": 1}, "method": "One abrupt interface between two stoichiometric slabs in vacuum, at 0 K, with the film strained to the substrate. Indices are on the axes of each space group's standard setting. Each crystal was relaxed beforehand in r²SCAN+rVV10 in VASP. The learned potential PET-MAD ranked its faces and endings, and with D3 chose the arrangement, and but for magnetic metals and some other magnets set the film's thinning and inner displacements and each slab's far face, which DFT holds as they are. r²SCAN+rVV10 in our DFT code (PAW, 480 eV, dipole correction) relaxed up to 6 Å on each side of the interface, and the same atoms of each slab alone, for up to three pairs of endings. The values are those of the pair with the highest work of separation less the cost of its two cuts, which is the potential's less what the bare slabs gain in DFT. Band edges are those of the unstrained bulk crystals in HSE06, plus any spin–orbit shift from r²SCAN in VASP, lined up by the atoms' potentials in each slab's middle, and followed to the interface along any field there.", "check_against_measurements": {"summary": "The valence offsets were compared with published measurements on 103 pairs, whatever face was measured, and the conduction offsets on 40, many of them derived from measured gaps. They were 0.91 and 0.93 eV off (root mean square). Half of the valence offsets were within 0.38 eV, but 19 missed by over 1 eV, and the worst by 3.9 eV. Sorted afterwards, those with a face that is said to be made neutral by a partly filled plane, or with a warning of a field, did no better than predicting no change, and those with a gap of over 6 eV were about 1.2 eV off. The work and the dipole are unchecked. About a fifth of the library was added after this comparison: most of its magnets, ordered alloys and semimetals, every crystal of over 24 atoms, and those with Pr, Nd or a noble gas.", "properties": {"valence offset": {"bar": "missed, with a mean error in a change of 0.92 eV, against a bar of 0.35 and 1.76 for predicting no change", "least_change_taken_as_resolved": "0.95 eV"}, "conduction offset": {"bar": "missed, with a mean error in a change of 0.70 eV, against a bar of 0.35 and 1.42 for predicting no change", "least_change_taken_as_resolved": "0.95 eV"}}}, "known_limit": "Our DFT code often warns that a k-mesh, which is shifted off Γ, lacks the crystal's symmetry. For 107 bulk crystals with that warning, the HSE06 gaps were within 0.1 eV of VASP's. Its effect on the slabs is untested.", "warnings": ["Nothing tests how far the two crystals would react in time, or whether this interface could be grown. Other faces, endings or oxygen contents can give very different values."], "caution": "Some of these results are doubtful; see the notes after them.", "substrate": {"formula": "ZnS", "space_group": "F-43m", "lattice_lengths_A": [5.37, 5.37, 5.37], "face": "(100)", "cells_in_the_ending": 2, "outer_planes_before_relaxing": "S, Zn₂ at 1.3 Å, S₂ at 2.7 Å", "on_the_relaxed_bare_face": "each element's outermost atom lies at a depth of 0.0 Å for S and 1.6 Å for Zn", "hse06_gap_eV": 3.4, "r2scan_rvv10_gap_without_spin_orbit_coupling_eV": 2.7, "spin_orbit_coupling_included": true, "bare_ionisation_energy_eV": 8.08, "bare_electron_affinity_eV": 4.68}, "film": {"formula": "Bi2TeO6", "space_group": "Cmce", "lattice_lengths_A": [5.362, 16.491, 5.373], "face": "(010)", "cells_in_the_ending": 1, "outer_planes_before_relaxing": "O₂, Bi₂ at 1.3 Å, O₂ at 2.3 Å (the cut goes through a plane of O₄, and leaves it partly filled, with O₂)", "on_the_relaxed_bare_face": "each element's outermost atom lies at a depth of 0.0 Å for O, 1.0 Å for Bi and 4.1 Å for Te", "note": "The lattice lengths are the unstrained crystal's, and the bare levels the strained film's.", "hse06_gap_eV": 2.97, "r2scan_rvv10_gap_without_spin_orbit_coupling_eV": 2.15, "spin_orbit_coupling_included": true, "bare_ionisation_energy_eV": 8.15, "bare_electron_affinity_eV": 5.19}, "fit": "1 cell of Bi₂TeO₆(010) on 2 of ZnS(100), with [001] along [001], in 28.8 Å² and 82 atoms; the film is strained by +0.2% and −0.1% in the plane and +0.1% along its normal", "values": {"valence_offset_eV": -1.71, "conduction_offset_eV": -2.15, "work_of_separation_J_per_m2": 1.64, "shortest_distance_across_A": 2.0, "interface_dipole_eV": -1.64, "alignment": "staggered (type II), with the lower conduction edge in Bi₂TeO₆ and the higher valence edge in ZnS"}, "standard_errors": {}, "definitions": {"valence_offset_eV": "The film's valence edge less the substrate's.", "conduction_offset_eV": "The film's conduction edge less the substrate's.", "work_of_separation_J_per_m2": "The energy to part the interface into two relaxed slabs, with the film still strained.", "shortest_distance_across_A": "The shortest distance between an atom of the substrate and one of the film.", "interface_dipole_eV": "How far joining raises the film's levels against the substrate's, from where a common vacuum level puts them."}, "search": ["the learned potential PET-MAD, with D3's dispersion, relaxed 32 placings of 2 pairs of endings, and has a work of separation of 1.64 J/m² for this one", "ZnS(100) is made neutral by a partly filled outer plane, and ends, before relaxing and in 2 cells of its face, in S, Zn₂ at 1.3 Å, S₂ at 2.7 Å", "Bi₂TeO₆ ends, before relaxing and in one cell of its face, in O₂, Bi₂ at 1.3 Å, O₂ at 2.3 Å (the cut goes through a plane of O₄, and leaves it partly filled, with O₂)"], "other_endings": ["in the same DFT with ZnS ending in Zn, S₂ at 1.3 Å, Zn₂ at 2.7 Å, which ranks 0.17 J/m² behind: valence offset −1.22 eV, conduction offset −1.66 eV, dipole +0.63 eV and work of separation 1.17 J/m², with a bare ionisation energy of 6.30 eV for ZnS and O–Zn nearest across (its joined cell's furthest atom, of Bi, moved 1.43 Å; less sure, for a rearranged joined cell)"], "bonding": "shortest distance across 2.00 Å (O–Zn, the film's atom first); contacts within 1.17 times their covalent radii and 0.7 Å of both atoms' shortest: O–Zn 10.4 per nm² at 2.00–2.12 Å, Bi–S 6.9 per nm² at 2.62–2.70 Å", "structure": {"cell_A": [[3.798, 3.798, 0.0], [-3.798, 3.798, 0.0], [0.0, 0.0, 57.6]], "symbols": "S Zn Zn S S Zn Zn S S Zn Zn S S Zn Zn S S Zn Zn S S Zn Zn S S Zn Zn S O O Bi Bi O O O O Te Te O O O O Bi Bi O O O O Bi Bi O O O O Te Te O O O O Bi Bi O O O O Bi Bi O O O O Te Te O O O O Bi Bi O O", "substrate_atoms": 28, "positions_from_the_learned_potential_A": [[-0.0, 1.9, 6.81], [-0.0, 0.45, 8.42], [-0.0, 3.35, 8.42], [1.89, 3.8, 9.68], [-1.9, 3.8, 9.68], [-1.88, 5.7, 11.04], [1.87, 5.7, 11.04], [-0.0, 1.9, 12.36], [-0.0, 5.7, 12.39], [-3.8, 3.8, 13.72], [0.0, 3.8, 13.72], [1.9, 3.8, 15.06], [-1.9, 3.8, 15.06], [1.9, 1.9, 16.4], [-1.9, 1.9, 16.4], [0.0, 1.9, 17.75], [0.0, 5.7, 17.75], [-3.8, 3.8, 19.09], [0.0, 3.8, 19.09], [1.9, 3.79, 20.43], [-1.9, 3.8, 20.39], [1.83, 1.86, 21.78], [-1.83, 1.94, 21.76], [-0.01, 1.93, 23.19], [0.01, 5.64, 22.97], [3.6, 3.66, 24.35], [0.27, 3.96, 24.59], [-1.97, 3.82, 25.4], [-1.17, 3.84, 50.78], [0.2, 1.42, 50.79], [-1.42, 2.1, 49.73], [-1.86, 5.47, 49.74], [0.13, 3.1, 48.46], [-2.88, 3.92, 48.47], [0.1, 5.48, 47.17], [2.35, 3.93, 47.13], [0.43, 3.59, 46.65], [-3.35, 3.59, 46.66], [0.76, 1.7, 46.17], [-1.46, 3.26, 46.2], [0.66, 3.94, 44.82], [0.16, 7.1, 44.83], [-1.53, 1.67, 43.8], [-1.44, 5.55, 43.8], [2.31, 3.62, 42.53], [0.42, 5.51, 42.53], [0.41, 1.71, 42.49], [-1.48, 3.61, 42.49], [-3.34, 3.65, 41.22], [0.37, 3.57, 41.22], [-1.72, 5.18, 40.2], [-1.22, 2.02, 40.2], [2.27, 3.61, 38.85], [0.43, 5.56, 38.8], [-1.47, 5.51, 38.38], [-1.47, 1.71, 38.38], [-1.42, 3.61, 37.91], [0.43, 1.66, 37.97], [-1.24, 5.83, 36.56], [2.06, 5.2, 36.57], [-3.43, 3.57, 35.55], [0.46, 3.65, 35.54], [0.41, 5.52, 34.27], [2.32, 3.61, 34.27], [-1.49, 3.61, 34.24], [0.41, 1.71, 34.24], [-1.44, 1.75, 32.97], [-1.53, 5.47, 32.97], [0.18, 3.28, 31.94], [-3.12, 3.92, 31.95], [0.81, 5.48, 30.55], [2.35, 3.2, 30.44], [0.44, 3.58, 30.11], [-3.34, 3.59, 30.11], [0.08, 1.67, 29.63], [-1.44, 3.95, 29.69], [0.75, 3.9, 28.28], [0.29, 6.94, 28.25], [1.93, 5.57, 27.17], [-1.59, 5.78, 27.12], [2.07, 3.64, 25.63], [0.19, 5.37, 26.11]], "relaxed_positions_A": [[-0.0, 1.9, 6.81], [-0.0, 0.45, 8.42], [-0.0, 3.35, 8.42], [1.89, 3.8, 9.68], [-1.9, 3.8, 9.68], [-1.88, 5.7, 11.04], [1.87, 5.7, 11.04], [-0.0, 1.9, 12.36], [-0.0, 5.7, 12.39], [-3.8, 3.8, 13.72], [0.0, 3.8, 13.72], [1.9, 3.8, 15.06], [-1.9, 3.8, 15.06], [1.9, 1.9, 16.4], [-1.9, 1.9, 16.4], [0.0, 1.9, 17.75], [0.0, 5.7, 17.75], [-3.8, 3.8, 19.09], [0.0, 3.8, 19.09], [1.9, 3.8, 20.45], [-1.9, 3.8, 20.4], [1.83, 1.86, 21.77], [-1.84, 1.94, 21.76], [-0.01, 1.95, 23.2], [0.0, 5.65, 22.99], [3.58, 3.68, 24.35], [0.25, 3.96, 24.59], [-1.99, 3.81, 25.42], [-1.16, 3.83, 50.8], [0.21, 1.41, 50.8], [-1.41, 2.09, 49.75], [-1.85, 5.46, 49.75], [0.14, 3.09, 48.47], [-2.87, 3.91, 48.48], [0.11, 5.47, 47.19], [2.36, 3.92, 47.14], [0.44, 3.58, 46.67], [-3.34, 3.58, 46.67], [0.78, 1.69, 46.18], [-1.45, 3.24, 46.22], [0.67, 3.93, 44.83], [0.17, 7.08, 44.84], [-1.52, 1.66, 43.82], [-1.43, 5.54, 43.81], [2.32, 3.61, 42.54], [0.43, 5.49, 42.54], [0.42, 1.7, 42.5], [-1.47, 3.6, 42.51], [-3.33, 3.64, 41.23], [0.38, 3.56, 41.24], [-1.71, 5.16, 40.21], [-1.21, 2.01, 40.22], [2.28, 3.6, 38.87], [0.44, 5.55, 38.81], [-1.46, 5.5, 38.39], [-1.46, 1.7, 38.4], [-1.41, 3.6, 37.92], [0.44, 1.65, 37.98], [-1.22, 5.82, 36.58], [2.07, 5.19, 36.58], [-3.42, 3.56, 35.56], [0.47, 3.64, 35.55], [0.42, 5.51, 34.29], [2.33, 3.6, 34.28], [-1.48, 3.6, 34.25], [0.43, 1.7, 34.25], [-1.43, 1.74, 32.98], [-1.51, 5.46, 32.98], [0.19, 3.27, 31.95], [-3.11, 3.91, 31.96], [0.8, 5.47, 30.58], [2.36, 3.21, 30.47], [0.45, 3.57, 30.13], [-3.33, 3.58, 30.13], [0.1, 1.66, 29.66], [-1.43, 3.93, 29.74], [0.75, 3.88, 28.31], [0.3, 6.94, 28.29], [1.91, 5.58, 27.2], [-1.61, 5.79, 27.11], [2.06, 3.64, 25.65], [0.18, 5.35, 26.15]], "largest_force_eV_per_A": 0.014}, "notes_on_the_results": {"warnings": ["The slab of ZnS carries a field, by which its levels are put 0.15 eV higher at the interface than in its middle. The values are less sure for that.", "ZnS's bare levels, and so the dipole, are those of its partly filled plane, and may be far from a real surface's. So may the line-up, where the crystals hardly bond.", "The slab of Bi₂TeO₆ carries a field, by which its levels are put 0.22 eV lower at the interface than in its middle. The values are less sure for that.", "Bi₂TeO₆'s bare levels, and so the dipole, are those of its partly filled plane, and may be far from a real surface's. So may the line-up, where the crystals hardly bond."]}, "run_times": ["structure search with the learned potential PET-MAD and D3 (82 atoms): 238 s on 16 vCPUs (AMD EPYC).", "r²SCAN+rVV10 potentials and edges of a bulk crystal in our DFT code, 2 runs (2 to 18 atoms): 4 to 8 s each on 16 vCPUs (AMD EPYC).", "HSE06 band edges of a bulk crystal in our DFT code, 2 runs (2 to 18 atoms): 9 to 26 s each on 16 vCPUs (Intel Xeon).", "r²SCAN+rVV10 relaxation of a slab in our DFT code, 5 runs (28 to 82 atoms): 21 to 497 s each on 16 vCPUs (AMD EPYC, Intel Xeon).", "r²SCAN+rVV10 single point of a slab in our DFT code, 5 runs (28 to 82 atoms): 9 to 109 s each on 16 vCPUs (AMD EPYC, Intel Xeon)."]}